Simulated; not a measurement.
{"solid": "TaCl5", "about": "A crystal that was tested as a rival to conductors in their atomic layer deposition. It may be unstable, or no solid at these temperatures. It was relaxed from a database's structure, with no shaking. No other forms were searched, so this needn't be the lowest or the usual one.", "method": "Plane-wave PAW DFT, with no Hubbard U or spin–orbit coupling. rev-vdW-DF2 made the structures, and the other functionals are single points on those. Each energy had a search for lower electronic states, and is extrapolated to no smearing. optB88-vdW is close kin to rev-vdW-DF2, so their agreement shows little, and RPBE has no dispersion, which leaves layered and molecular crystals strained or unbound. Every functional's thermal terms come from rev-vdW-DF2's harmonic phonons (by phonopy), at a fixed volume, with no electronic, magnetic or configurational entropy. Melting, sublimation and other changes of phase are ignored.", "lab_check": "This sort of solid hasn't been checked against measurements here.", "formation_in_eV_an_atom": {"from": "solid Ta and Cl₂ as an ideal gas at 1 bar", "static_energy": {"rev-vdW-DF2": -1.517, "r²SCAN+rVV10": -1.652, "optB88-vdW": -1.602, "RPBE": -1.292}, "agreement_on_that": "The methods agree on the sign, and range over 0.36 eV an atom, or 24% of their mean.", "enthalpy_at_298_K": {"rev-vdW-DF2": -1.5, "r²SCAN+rVV10": -1.635, "optB88-vdW": -1.585, "RPBE": -1.275}, "free_energy_at_200_°C": {"rev-vdW-DF2": -1.192, "r²SCAN+rVV10": -1.327, "optB88-vdW": -1.276, "RPBE": -0.967}, "free_energy_at_300_°C": {"rev-vdW-DF2": -1.129, "r²SCAN+rVV10": -1.264, "optB88-vdW": -1.214, "RPBE": -0.904}, "free_energy_at_400_°C": {"rev-vdW-DF2": -1.067, "r²SCAN+rVV10": -1.203, "optB88-vdW": -1.152, "RPBE": -0.842}}, "in_rev-vdW-DF2": {"space_group": "C2/m (12)", "volume_in_Å³_an_atom": 26.81, "shortest_distances_in_Å": {"Cl–Cl": 3.252, "Cl–Ta": 2.273}, "structure": {"cell": {"a_Å": 12.843, "b_Å": 12.843, "c_Å": 5.855, "alpha": 90.387, "beta": 90.387, "gamma": 88.24}, "fractional_positions": "Ta 0.7771 0.5564 0.4833; Ta 0.4436 0.2229 0.5167; Ta 0.2229 0.4436 0.5167; Ta 0.5564 0.7771 0.4833; Ta 0.1103 0.8897 0.0000; Ta 0.8897 0.1103 0.0000; Cl 0.6628 0.4677 0.2490; Cl 0.5323 0.3372 0.7510; Cl 0.3372 0.5323 0.7510; Cl 0.4677 0.6628 0.2490; Cl 0.8022 0.4199 0.7251; Cl 0.5801 0.1978 0.2749; Cl 0.9482 0.9482 0.7732; Cl 0.0518 0.0518 0.2268; Cl 0.7529 0.1355 0.7561; Cl 0.8645 0.2471 0.2439; Cl 0.2471 0.8645 0.2439; Cl 0.1355 0.7529 0.7561; Cl 0.8011 0.9959 0.2281; Cl 0.0041 0.1989 0.7719; Cl 0.1989 0.0041 0.7719; Cl 0.9959 0.8011 0.2281; Cl 0.7184 0.7184 0.2597; Cl 0.2816 0.2816 0.7403; Cl 0.5313 0.9136 0.2418; Cl 0.0864 0.4687 0.7582; Cl 0.4687 0.0864 0.7582; Cl 0.9136 0.5313 0.2418; Cl 0.6709 0.8657 0.7172; Cl 0.1343 0.3291 0.2828; Cl 0.3291 0.1343 0.2828; Cl 0.8657 0.6709 0.7172; Cl 0.6149 0.6149 0.7064; Cl 0.3851 0.3851 0.2936; Cl 0.4199 0.8022 0.7251; Cl 0.1978 0.5801 0.2749"}, "phonons": {"atoms_in_the_supercell": 72, "highest_in_cm⁻¹_with_no_LO–TO_splitting": 401, "zero_point_energy_in_eV_an_atom": 0.033, "entropy_at_298_K_in_J/K_a_mole_of_formula_units": 220.2}}, "Kohn–Sham_gap_in_eV_on_the_k-mesh,_which_can_miss_the_band_edges_or_a_crossing": {"rev-vdW-DF2": 2.67, "r²SCAN+rVV10": 3.04, "optB88-vdW": 2.67, "RPBE": 2.8}, "doubts": ["Some of these results are doubtful; see the notes after them."], "notes_on_the_results": {"doubts": ["0.4% of its modes are imaginary, down to 25i cm⁻¹, so either this structure would distort or the supercell or its k-mesh is too small. They count as 50 cm⁻¹, which makes its entropy doubtful."]}, "run_times": ["rev-vdW-DF2 relaxation of a crystal (36 atoms): 23 s on 16 vCPUs (AMD EPYC).", "rev-vdW-DF2 single point, with a search for lower electronic states (36 atoms): 24 s on 16 vCPUs (AMD EPYC).", "r²SCAN+rVV10 single point, with a search for lower electronic states (36 atoms): 34 s on 16 vCPUs (AMD EPYC).", "optB88-vdW single point, with a search for lower electronic states (36 atoms): 20 s on 16 vCPUs (AMD EPYC).", "RPBE single point, with a search for lower electronic states (36 atoms): 15 s on 16 vCPUs (AMD EPYC).", "rev-vdW-DF2 forces for phonopy's finite displacements, in the DFT code (72 atoms): 323 s on 16 vCPUs (AMD EPYC)."]}